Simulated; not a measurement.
{"formula": "NaTlPo", "space_group": "P4/nmm", "property": "band gap", "method": {"name": "HSE06, without phonons or spin–orbit coupling, but for the values that name the coupling", "program": "dft", "known_error": "In our tests on 56 compounds of Tl, Pb or Bi, HSE06 without spin–orbit coupling missed the measured gap by 0.5 eV on average, and was usually too wide."}, "notes": ["HSE06's band edges were sought on its k-mesh, at points where the ground state's bands lie at or near their edges, and where its own levels pointed to a narrower gap. So a place that symmetry doesn't fix is usually taken from those bands, and is only rough.", "The change that spin–orbit coupling makes to the gap is from HSE06 made self-consistent with it.", "The gap with the coupling is the one to compare with measurement.", "In our tests on 16 gaps under 4 eV, HSE06 with the coupling was 0.2 eV narrower than measured on average, and it can be 1 eV narrower in an ionic crystal.", "Coordinates of k are in the reciprocal axes of the conventional cell.", "The remaining notes are on the crystal's structure and ground state.", "Nearly all the compounds of Po from which the hull is built are copies of like elements' compounds, so a missing competing phase is likelier than usual.", "The ground state's two gaps alone don't show whether spin–orbit coupling has inverted the bands."], "caution": "Some of these results are doubtful; see the notes after them.", "values": {"band_gap_eV": 1.18, "gap_type": "indirect", "valence_top_at": "near k = (0.4, 0, 0.04)", "conduction_bottom_at": "near k = (0.41, 0, 0.5)", "least_direct_gap_eV": 1.38, "least_direct_gap_at": "near k = (0.41, 0, 0.5)", "band_gap_with_spin_orbit_eV": 0.65, "least_direct_gap_with_spin_orbit_eV": 0.89}, "structure": {"origin_choice": 2, "cell": {"a": 5.126, "c": 7.626}, "sites": [["Na", "2a", 0.75, 0.25, 0], ["Tl", "2c", 0.25, 0.25, 0.3323], ["Po", "2c", 0.25, 0.25, 0.753]], "relaxed_in": "r²SCAN+rVV10", "starting_structure": "a guess, made by putting other elements into another crystal's structure, with its cell estimated from like compounds, by learned potentials and a fit to DFT's volumes"}, "ground_state": {"method": "r²SCAN+rVV10", "program": "dft", "energy_above_hull_meV_per_atom": 23, "band_gap_eV": 1.06, "band_gap_with_spin_orbit_eV": 0.57, "magnetic_order": "none"}, "notes_on_the_results": {"notes": ["In so narrow a gap the coupling may have inverted the bands, which this calculation doesn't check."]}, "run_times": {"this_property": ["HSE06 single point with band energies, 2 runs (6 atoms, 72 k-points): 22 s (bands at 1 k-point) and 29 s (bands at 4 k-points) on 16 vCPUs (Intel Xeon).", "HSE06+SOC single point with band energies, 2 runs (6 atoms, 72 k-points): 4.2 min (bands at 1 k-point) and 4.6 min (bands at 3 k-points) on 16 vCPUs (Intel Xeon).", "Together these used 2.6 vCPU-hours."]}}